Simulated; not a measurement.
{"property": "energy of slip along a plane", "host": "InSb", "host_structure": "zinc-blende", "slip": "slip by 1/2[1 -1 0] on (1 1 1), in the shuffle set", "condition": "+2% of biaxial strain", "series": ["The slip by 1/2[1 -1 0] on (1 1 1), in the shuffle set in zinc-blende InSb, by biaxial strain"], "definition": "It's the generalised stacking-fault energy: the excess over the perfect crystal, for each unit of area, as the crystal above a plane slips on that below. Its highest value is the unstable fault energy, and isn't a dislocation's Peierls barrier. On the straight path the atoms and the cell relax only along the normal. Its second half mirrors its first. On the free path they also relax sideways, at right angles to the vector. No atom relaxes along the vector, and the plane keeps its smallest cell, so a lower route may exist. The strain lies in the fault's plane, and the crystal is free along the normal.", "method": "r²SCAN, with plane waves and PAW, in a leaning periodic cell of 12 atoms with no vacuum, and one slip plane in its 22 Å. The learned potential PET-MAD mapped 187 shifts, up to 1.6 Å to either side of the straight path, in the unstrained neutral crystal. Its lowest route gave the free path's starts. The plane waves faded out smoothly about a cutoff of 360 eV, with Gaussian smearing of 0.05 eV, and energies are taken to zero width. It was relaxed on 6×6×1 (generalised) k-points, and its energy is on 10×10×1 (generalised). The DFT code's search for lower electronic states ran on each final structure, and included magnetic ones. HSE06, PBEsol and LDA repeated the highest points as single points on r²SCAN's structures, at 300, 300 and 300 eV. The structures were scaled by 0.995 for PBEsol and 0.984 for LDA, which brings the pure host to that functional's own volume. HSE06 took the coarser mesh, and its energies add r²SCAN's change from that to the finer one. There is no spin–orbit coupling, and no vibration or temperature. Neighbours are listed out to 3.46 Å, or to 1.22 times the nearest one's distance if that is more.", "known_errors": "The energy of slip hasn't been checked against measurements. Cells half as long again moved six curves' tops by 0.3% on average. A search on a wider grid, with about four times the points, found no lower unbroken path for any of 20 curves drawn at random. The effect of strain or of carriers hasn't been checked against measurements.", "doubts": ["Some of these results are doubtful; see the notes after them."], "geometry_r2SCAN": {"vector_in_the_printed_cells_ang": [2.364, -4.095, 0.0], "its_length_ang": 4.728, "gap_between_the_atomic_planes_ang": 2.844}, "straight_path": {"highest_energy_mJ_per_m2": {"r2SCAN": 769, "HSE06": 805, "PBEsol": 651, "LDA": 683}, "agreement": "The methods agree on the sign. They span 154, or 21% of their mean size.", "its_share_of_the_vector": 0.5, "steepest_slope_r2SCAN_GPa": 5.53, "curve_r2SCAN": {"share_of_the_vector": [0.062, 0.125, 0.188, 0.25, 0.312, 0.375, 0.438, 0.5], "energy_mJ_per_m2": [15.9, 63.8, 144, 258, 402, 564, 708, 769], "restoring_stress_GPa": [1.08, 2.17, 3.29, 4.39, 5.28, 5.46, 3.89, 0.0], "expansion_along_the_normal_ang": [-0.01, -0.02, -0.03, -0.05, -0.05, -0.04, -0.03, -0.01], "gap_on_the_mesh_eV": [0.66, 0.64, 0.61, 0.58, 0.55, 0.51, 0.3, 0.06], "shortest_distance_across_the_plane_ang": ["In–Sb 2.85", "In–Sb 2.86", "In–Sb 2.89", "In–Sb 2.93", "In–Sb 3.00", "In–Sb 3.11", "In–Sb 3.27", "In–Sb 3.46"]}, "at_the_highest_point_r2SCAN": {"on_the_coarser_mesh_mJ_per_m2": 767, "nearest_inequivalent_atoms": [{"element": "In", "height_ang": -5.14, "neighbours_ang": "1 Sb at 2.869, 3 Sb at 2.875", "bader_charge_e": 0.5}, {"element": "Sb", "height_ang": -2.27, "neighbours_ang": "1 In at 2.869, 3 In at 2.909", "bader_charge_e": -0.45}, {"element": "In", "height_ang": -1.26, "neighbours_ang": "3 Sb at 2.909, 2 Sb at 3.458", "bader_charge_e": 0.57}, {"element": "Sb", "height_ang": 1.26, "neighbours_ang": "3 In at 2.926, 2 In at 3.458", "bader_charge_e": -0.61}, {"element": "In", "height_ang": 2.32, "neighbours_ang": "1 Sb at 2.855, 3 Sb at 2.926", "bader_charge_e": 0.51}, {"element": "Sb", "height_ang": 5.17, "neighbours_ang": "1 In at 2.855, 3 In at 2.872", "bader_charge_e": -0.52}], "cell_ang": [[4.728, 0.0, 0.0], [2.364, 4.095, 0.0], [-1.182, 2.047, 22.45]], "atoms_ang": ["Sb 2.364 1.365 1.431", "In 4.728 2.730 2.324", "Sb 4.728 2.730 5.176", "In 2.364 4.095 6.079", "Sb 2.364 4.095 8.949", "In 2.364 1.365 9.954", "Sb 1.182 3.412 12.478", "In 3.546 4.777 13.532", "Sb 3.546 4.777 16.387", "In 3.546 2.047 17.279", "Sb 3.546 2.047 20.133", "In 1.182 3.412 21.029"]}}, "free_path": {"highest_energy_mJ_per_m2": {"r2SCAN": 702, "HSE06": 745, "PBEsol": 582, "LDA": 610}, "agreement": "The methods agree on the sign. They span 163, or 25% of their mean size.", "its_share_of_the_vector": 0.5, "curve_r2SCAN": {"share_of_the_vector": [0.062, 0.125, 0.188, 0.25, 0.312, 0.375, 0.438, 0.5, 0.562, 0.625, 0.688, 0.75, 0.812, 0.875, 0.938], "energy_mJ_per_m2": [15.9, 63.5, 143, 252, 387, 531, 653, 702, 653, 531, 387, 252, 143, 63.5, 15.9], "restoring_stress_GPa": [1.08, 2.15, 3.2, 4.18, 4.86, 4.76, 3.15, 0.0, -3.15, -4.76, -4.86, -4.18, -3.2, -2.15, -1.08], "expansion_along_the_normal_ang": [-0.01, -0.02, -0.04, -0.06, -0.08, -0.11, -0.13, -0.14, -0.13, -0.11, -0.08, -0.06, -0.04, -0.02, -0.01], "move_to_the_side_ang": [-0.01, -0.05, -0.11, -0.17, -0.27, -0.43, -0.57, -0.67, -0.57, -0.43, -0.27, -0.17, -0.11, -0.05, -0.01], "gap_on_the_mesh_eV": [0.66, 0.64, 0.62, 0.59, 0.56, 0.53, 0.27, 0.0, 0.27, 0.53, 0.56, 0.59, 0.62, 0.64, 0.66], "shortest_distance_across_the_plane_ang": ["In–Sb 2.85", "In–Sb 2.86", "In–Sb 2.89", "In–Sb 2.93", "In–Sb 2.99", "In–Sb 3.08", "In–Sb 3.22", "In–Sb 3.39", "In–Sb 3.22", "In–Sb 3.08", "In–Sb 2.99", "In–Sb 2.93", "In–Sb 2.89", "In–Sb 2.86", "In–Sb 2.85"]}, "at_the_highest_point_r2SCAN": {"on_the_coarser_mesh_mJ_per_m2": 699, "nearest_inequivalent_atoms": [{"element": "In", "height_ang": -5.05, "neighbours_ang": "1 Sb at 2.863, 2 Sb at 2.874, 1 Sb at 2.885", "bader_charge_e": 0.5}, {"element": "Sb", "height_ang": -2.21, "neighbours_ang": "1 In at 2.851, 1 In at 2.863, 2 In at 2.939", "bader_charge_e": -0.45}, {"element": "In", "height_ang": -1.2, "neighbours_ang": "1 Sb at 2.851, 2 Sb at 2.939, 2 Sb at 3.393", "bader_charge_e": 0.57}, {"element": "Sb", "height_ang": 1.2, "neighbours_ang": "1 In at 2.881, 2 In at 2.959, 2 In at 3.393", "bader_charge_e": -0.62}, {"element": "In", "height_ang": 2.27, "neighbours_ang": "1 Sb at 2.849, 1 Sb at 2.881, 2 Sb at 2.959", "bader_charge_e": 0.52}, {"element": "Sb", "height_ang": 5.12, "neighbours_ang": "1 In at 2.849, 3 In at 2.873", "bader_charge_e": -0.52}], "cell_ang": [[4.728, 0.0, 0.0], [2.364, 4.095, 0.0], [-1.762, 1.712, 22.321]], "atoms_ang": ["Sb 2.557 1.477 1.494", "In 4.921 2.841 2.392", "Sb 4.965 2.867 5.240", "In 2.609 4.236 6.150", "Sb 2.313 4.065 8.992", "In 2.259 1.304 9.998", "Sb 0.751 3.163 12.403", "In 3.066 4.500 13.474", "Sb 3.170 4.560 16.321", "In 3.169 1.829 17.217", "Sb 3.169 1.829 20.068", "In 0.803 3.194 20.968"]}}, "perfect_crystal_r2SCAN": {"space_group": "F-43m (216)", "unstrained_cell_to_which_the_indices_refer": {"a_ang": 6.555, "b_ang": 6.555, "c_ang": 6.555, "alpha": 90.0, "beta": 90.0, "gamma": 90.0}, "bulk_modulus_at_fixed_shape_and_sites_GPa": 43, "unstrained_gap_eV": 0.03, "stress_xx_yy_zz_GPa_tension_positive": [1.7, 1.7, 0.0], "atoms": [{"element": "Sb", "neighbours_ang": "1 In at 2.844, 3 In at 2.874", "bader_charge_e": -0.54}, {"element": "In", "neighbours_ang": "1 Sb at 2.844, 3 Sb at 2.874", "bader_charge_e": 0.54}]}, "notes_on_the_results": {"doubts": ["In HSE06 the DFT code warned of gap_may_close. That is a numerical caution on a cell with little or no gap, and not a finding."]}, "run_times": ["r²SCAN relaxation of the perfect crystal, in the DFT code (2 atoms): 9 s on 8 vCPUs (AMD EPYC).", "a search of paths of slip on the learned potential PET-MAD (6 atoms): 28 s on 16 vCPUs (Intel Xeon).", "r²SCAN single points of the perfect crystal, in the DFT code (12 atoms): 53 s on 8 vCPUs (Intel Xeon).", "r²SCAN relaxations and single points along a slip, in the DFT code, 3 runs (12 atoms): 51 to 966 s each on 16 vCPUs (AMD EPYC, AMD EPYC 9755, Intel Xeon 6975P-C).", "HSE06 single points on r²SCAN's structures, in the DFT code (12 atoms): 154 s on 16 vCPUs (Intel Xeon 6975P-C).", "PBEsol search for the perfect crystal's volume, in the DFT code (2 atoms): 16 s on 8 vCPUs (Intel Xeon).", "PBEsol single points on r²SCAN's structures, in the DFT code (12 atoms): 65 s on 16 vCPUs (Intel Xeon 6975P-C).", "LDA search for the perfect crystal's volume, in the DFT code (2 atoms): 14 s on 8 vCPUs (Intel Xeon).", "LDA single points on r²SCAN's structures, in the DFT code (12 atoms): 118 s on 16 vCPUs (Intel Xeon)."]}